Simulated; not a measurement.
{"material": "P-4m2 InGaAs₂(100) [zincblende (110)] on Fm-3m Cs₂PtCl₆(110)", "family": "junctions of semiconductors and insulators", "design": {"substrate": "Cs2PtCl6", "film": "InGaAs2", "fit": 1}, "method": "One abrupt interface between two stoichiometric slabs in vacuum, at 0 K, with the film strained to the substrate. Indices are on the axes of each space group's standard setting. Each crystal was relaxed beforehand in r²SCAN+rVV10 in VASP. The learned potential PET-MAD ranked its faces and endings, and with D3 chose the arrangement, and but for magnetic metals and some other magnets set the film's thinning and inner displacements and each slab's far face, which DFT holds as they are. r²SCAN+rVV10 in our DFT code (PAW, 480 eV, dipole correction) relaxed up to 6 Å on each side of the interface, and the same atoms of each slab alone, for up to three pairs of endings. The values are those of the pair with the highest work of separation less the cost of its two cuts, which is the potential's less what the bare slabs gain in DFT. Band edges are those of the unstrained bulk crystals in HSE06, plus any spin–orbit shift from r²SCAN in VASP, lined up by the atoms' potentials in each slab's middle, and followed to the interface along any field there.", "check_against_measurements": {"summary": "The valence offsets were compared with published measurements on 103 pairs, whatever face was measured, and the conduction offsets on 40, many of them derived from measured gaps. They were 0.91 and 0.93 eV off (root mean square). Half of the valence offsets were within 0.38 eV, but 19 missed by over 1 eV, and the worst by 3.9 eV. Sorted afterwards, those with a face that is said to be made neutral by a partly filled plane, or with a warning of a field, did no better than predicting no change, and those with a gap of over 6 eV were about 1.2 eV off. The work and the dipole are unchecked. About a fifth of the library was added after this comparison: most of its magnets, ordered alloys and semimetals, every crystal of over 24 atoms, and those with Pr, Nd or a noble gas.", "properties": {"valence offset": {"bar": "missed, with a mean error in a change of 0.92 eV, against a bar of 0.35 and 1.76 for predicting no change", "least_change_taken_as_resolved": "0.95 eV"}, "conduction offset": {"bar": "missed, with a mean error in a change of 0.70 eV, against a bar of 0.35 and 1.42 for predicting no change", "least_change_taken_as_resolved": "0.95 eV"}}}, "known_limit": "Our DFT code often warns that a k-mesh, which is shifted off Γ, lacks the crystal's symmetry. For 107 bulk crystals with that warning, the HSE06 gaps were within 0.1 eV of VASP's. Its effect on the slabs is untested.", "warnings": ["Under this face, InGaAs₂'s ordered cell has planes with unlike shares of In and Ga, where a random alloy's are alike. So its bare levels and the values belong to this ordering and ending, and needn't be the alloy's.", "InGaAs₂ is a small ordered cell, which stands for a crystal whose mixed atoms are usually disordered. Its gap and band edges may differ from a random one's by a few tenths of an eV.", "Nothing tests how far the two crystals would react in time, or whether this interface could be grown. Other faces, endings or oxygen contents can give very different values."], "caution": "Some of these results are doubtful; see the notes after them.", "substrate": {"formula": "Cs2PtCl6", "space_group": "Fm-3m", "lattice_lengths_A": [10.153, 10.153, 10.153], "face": "(110)", "cells_in_the_ending": 1, "outer_planes_before_relaxing": "Cl₂, Cs₂PtCl₂ at 1.7 Å (the cut goes through a plane of Cl₄, and leaves it partly filled, with Cl₂)", "on_the_relaxed_bare_face": "each element's outermost atom lies at a depth of 0.0 Å for Cl, 1.6 Å for Pt and 1.6 Å for Cs", "hse06_gap_eV": 3.15, "r2scan_rvv10_gap_without_spin_orbit_coupling_eV": 2.18, "spin_orbit_coupling_included": true, "bare_ionisation_energy_eV": 7.84, "bare_electron_affinity_eV": 4.69}, "film": {"formula": "InGaAs2", "space_group": "P-4m2", "lattice_lengths_A": [4.129, 4.129, 5.929], "face": "(100)", "cells_in_the_ending": 1, "outer_planes_before_relaxing": "InAs, GaAs at 2.1 Å", "on_the_relaxed_bare_face": "each element's outermost atom lies at a depth of 0.0 Å for As, 0.6 Å for In and 2.2 Å for Ga", "note": "The lattice lengths are the unstrained crystal's, and the bare levels the strained film's.", "hse06_gap_eV": 0.56, "r2scan_rvv10_gap_without_spin_orbit_coupling_eV": 0.33, "spin_orbit_coupling_included": true, "bare_ionisation_energy_eV": 4.92, "bare_electron_affinity_eV": 4.36}, "fit": "3 cells of InGaAs₂(100) on 1 of Cs₂PtCl₆(110), with [011] along [1-10], in 72.9 Å² and 126 atoms; the film is strained by +0.4% and −1.1% in the plane and +0.5% along its normal", "values": {"valence_offset_eV": 2.42, "conduction_offset_eV": -0.18, "work_of_separation_J_per_m2": 0.24, "shortest_distance_across_A": 2.69, "interface_dipole_eV": -0.5, "alignment": "straddling (type I), with the lower conduction edge in InGaAs₂ and the higher valence edge in InGaAs₂"}, "standard_errors": {}, "definitions": {"valence_offset_eV": "The film's valence edge less the substrate's.", "conduction_offset_eV": "The film's conduction edge less the substrate's.", "work_of_separation_J_per_m2": "The energy to part the interface into two relaxed slabs, with the film still strained.", "shortest_distance_across_A": "The shortest distance between an atom of the substrate and one of the film.", "interface_dipole_eV": "How far joining raises the film's levels against the substrate's, from where a common vacuum level puts them."}, "search": ["the learned potential PET-MAD, with D3's dispersion, relaxed 32 placings of 2 pairs of endings, and has a work of separation of 0.25 J/m² for this one", "Cs₂PtCl₆ ends, before relaxing and in one cell of its face, in Cl₂, Cs₂PtCl₂ at 1.7 Å (the cut goes through a plane of Cl₄, and leaves it partly filled, with Cl₂)", "InGaAs₂ ends, before relaxing and in one cell of its face, in InAs, GaAs at 2.1 Å", "InGaAs₂'s indices are on its ordered cell's axes, and its (100) is the (110) face of its parent zincblende"], "other_endings": ["in the same DFT with InGaAs₂ ending in GaAs, InAs at 2.1 Å, which ranks 0.04 J/m² behind: valence offset +1.97 eV, conduction offset −0.62 eV, dipole −0.70 eV and work of separation 0.20 J/m², with a bare ionisation energy of 5.18 eV for InGaAs₂ and Ga–Cl nearest across (its joined cell's furthest atom, of Ga, moved 0.66 Å)"], "bonding": "shortest distance across 2.69 Å (In–Cl, the film's atom first); contacts within 1.17 times their covalent radii and 0.7 Å of both atoms' shortest: In–Cl 1.4 per nm² at 2.69 Å", "structure": {"cell_A": [[7.179, 0.0, 0.0], [0.0, 10.153, 0.0], [0.0, 0.0, 60.48]], "symbols": "Cl Cl Cs Cs Pt Cl Cl Cl Cl Cl Cl Cs Cs Pt Cl Cl Cl Cl Cl Cl Cs Cs Pt Cl Cl Cl Cl Cl Cl Cs Cs Pt Cl Cl Cl Cl Cl Cl Cs Cs Pt Cl Cl Cl Cl Cl Cl Cs Cs Pt Cl Cl Cl Cl Ga As In As Ga As In As Ga As In As Ga As In As Ga As In As Ga As In As Ga As In As Ga As In As Ga As In As Ga As In As Ga As In As Ga As In As Ga As In As Ga As In As Ga As In As Ga As In As Ga As In As Ga As In As", "substrate_atoms": 54, "positions_from_the_learned_potential_A": [[1.93, 5.07, 6.9], [5.24, 5.07, 6.89], [0.0, 7.52, 8.56], [0.0, 2.63, 8.56], [3.59, 5.08, 8.54], [3.59, 2.73, 8.54], [3.59, 7.42, 8.53], [5.25, 5.07, 10.2], [1.93, 5.07, 10.21], [5.53, 10.15, 10.45], [1.65, 10.15, 10.45], [3.59, 2.55, 12.13], [3.59, 7.6, 12.13], [0.0, 0.0, 12.12], [0.0, 7.82, 12.12], [0.0, 2.34, 12.12], [1.65, 10.15, 13.78], [5.53, 10.15, 13.78], [1.94, 5.08, 14.06], [5.24, 5.08, 14.06], [0.0, 7.61, 15.71], [0.0, 2.54, 15.71], [3.59, 5.08, 15.71], [3.59, 2.74, 15.71], [3.59, 7.42, 15.71], [5.24, 5.08, 17.37], [1.94, 5.08, 17.37], [5.53, 10.15, 17.65], [1.65, 10.15, 17.65], [3.59, 2.54, 19.3], [3.59, 7.61, 19.3], [0.0, 0.0, 19.3], [0.0, 7.81, 19.3], [0.0, 2.34, 19.3], [1.65, 0.0, 20.96], [5.53, 0.0, 20.96], [1.94, 5.08, 21.24], [5.24, 5.08, 21.24], [0.0, 7.64, 22.83], [7.17, 2.54, 22.84], [3.59, 5.08, 22.9], [3.59, 2.74, 22.91], [3.59, 7.42, 22.88], [5.24, 5.08, 24.57], [1.94, 5.08, 24.57], [5.51, 0.03, 24.8], [1.69, 0.06, 24.81], [3.63, 2.5, 26.44], [3.59, 7.69, 26.31], [0.06, 10.15, 26.47], [0.07, 7.81, 26.41], [0.02, 2.34, 26.57], [1.67, 10.15, 28.17], [5.6, 10.03, 28.14], [4.46, 4.18, 52.81], [2.38, 3.12, 53.59], [1.23, 3.94, 51.34], [5.91, 3.17, 51.14], [4.78, 3.97, 49.09], [2.47, 3.06, 49.16], [1.2, 3.95, 47.05], [5.89, 3.17, 47.05], [4.8, 3.97, 44.97], [2.5, 3.05, 44.98], [1.2, 3.95, 42.9], [5.89, 3.17, 42.9], [4.8, 3.97, 40.83], [2.5, 3.05, 40.83], [1.2, 3.95, 38.75], [5.89, 3.17, 38.75], [4.8, 3.97, 36.68], [2.5, 3.05, 36.68], [1.2, 3.98, 34.61], [5.88, 3.19, 34.59], [4.82, 3.91, 32.45], [2.49, 3.06, 32.5], [0.86, 4.21, 30.84], [5.71, 3.32, 30.23], [6.86, 7.56, 52.81], [4.78, 6.5, 53.59], [3.62, 7.32, 51.34], [1.12, 6.55, 51.14], [7.17, 7.35, 49.09], [4.86, 6.45, 49.16], [3.59, 7.33, 47.05], [1.11, 6.56, 47.05], [0.01, 7.35, 44.97], [4.89, 6.44, 44.98], [3.59, 7.33, 42.9], [1.11, 6.56, 42.9], [0.01, 7.35, 40.83], [4.89, 6.44, 40.83], [3.59, 7.33, 38.75], [1.11, 6.56, 38.75], [0.01, 7.35, 36.68], [4.89, 6.44, 36.68], [3.61, 7.34, 34.61], [1.1, 6.59, 34.59], [0.05, 7.34, 32.45], [4.93, 6.4, 32.53], [3.27, 7.56, 30.95], [0.95, 6.72, 30.22], [2.07, 0.8, 52.81], [7.17, 9.88, 53.59], [6.01, 0.55, 51.34], [3.51, 9.94, 51.14], [2.38, 0.58, 49.09], [0.07, 9.83, 49.16], [5.98, 0.56, 47.05], [3.5, 9.94, 47.05], [2.41, 0.58, 44.97], [0.11, 9.82, 44.98], [5.98, 0.56, 42.9], [3.5, 9.94, 42.9], [2.41, 0.58, 40.83], [0.11, 9.82, 40.83], [5.98, 0.56, 38.75], [3.5, 9.94, 38.75], [2.41, 0.58, 36.68], [0.11, 9.82, 36.68], [6.0, 0.57, 34.59], [3.5, 9.96, 34.63], [2.4, 0.59, 32.57], [0.12, 9.82, 32.49], [5.84, 0.78, 30.65], [3.4, 10.07, 30.47]], "relaxed_positions_A": [[1.93, 5.07, 6.9], [5.24, 5.07, 6.89], [0.0, 7.52, 8.56], [0.0, 2.63, 8.56], [3.59, 5.08, 8.54], [3.59, 2.73, 8.54], [3.59, 7.42, 8.53], [5.25, 5.07, 10.2], [1.93, 5.07, 10.21], [5.53, 10.15, 10.45], [1.65, 10.15, 10.45], [3.59, 2.55, 12.13], [3.59, 7.6, 12.13], [0.0, 0.0, 12.12], [0.0, 7.82, 12.12], [0.0, 2.34, 12.12], [1.65, 10.15, 13.78], [5.53, 10.15, 13.78], [1.94, 5.08, 14.06], [5.24, 5.08, 14.06], [0.0, 7.61, 15.71], [0.0, 2.54, 15.71], [3.59, 5.08, 15.71], [3.59, 2.74, 15.71], [3.59, 7.42, 15.71], [5.24, 5.08, 17.37], [1.94, 5.08, 17.37], [5.53, 10.15, 17.65], [1.65, 10.15, 17.65], [3.59, 2.54, 19.3], [3.59, 7.61, 19.3], [0.0, 0.0, 19.3], [0.0, 7.81, 19.3], [0.0, 2.34, 19.3], [1.65, 0.0, 20.96], [5.53, 0.0, 20.96], [1.94, 5.08, 21.24], [5.24, 5.08, 21.24], [0.0, 7.64, 22.88], [7.18, 2.53, 22.9], [3.59, 5.08, 22.89], [3.59, 2.74, 22.9], [3.59, 7.42, 22.88], [5.24, 5.08, 24.55], [1.95, 5.08, 24.56], [5.51, 0.02, 24.74], [1.73, 0.05, 24.8], [3.67, 2.46, 26.46], [3.62, 7.72, 26.35], [0.09, 10.15, 26.45], [0.1, 7.81, 26.41], [0.06, 2.35, 26.52], [1.68, 10.17, 28.19], [5.62, 10.04, 28.1], [4.44, 4.18, 52.78], [2.36, 3.12, 53.56], [1.2, 3.94, 51.31], [5.88, 3.17, 51.11], [4.75, 3.97, 49.06], [2.44, 3.06, 49.13], [1.18, 3.95, 47.02], [5.87, 3.17, 47.02], [4.78, 3.97, 44.94], [2.48, 3.06, 44.95], [1.18, 3.95, 42.87], [5.87, 3.17, 42.87], [4.78, 3.97, 40.8], [2.48, 3.06, 40.8], [1.18, 3.95, 38.72], [5.87, 3.17, 38.72], [4.78, 3.97, 36.65], [2.48, 3.06, 36.65], [1.18, 3.97, 34.58], [5.86, 3.19, 34.56], [4.81, 3.91, 32.43], [2.47, 3.05, 32.48], [0.85, 4.2, 30.81], [5.68, 3.34, 30.21], [6.83, 7.57, 52.78], [4.75, 6.5, 53.56], [3.6, 7.32, 51.31], [1.1, 6.55, 51.11], [7.15, 7.35, 49.06], [4.84, 6.45, 49.13], [3.57, 7.33, 47.02], [1.08, 6.56, 47.02], [-0.01, 7.35, 44.94], [4.87, 6.44, 44.95], [3.57, 7.33, 42.87], [1.08, 6.56, 42.87], [-0.01, 7.35, 40.8], [4.87, 6.44, 40.8], [3.57, 7.33, 38.72], [1.08, 6.56, 38.72], [-0.01, 7.35, 36.65], [4.87, 6.44, 36.65], [3.58, 7.34, 34.58], [1.08, 6.59, 34.56], [0.04, 7.34, 32.42], [4.91, 6.39, 32.5], [3.25, 7.53, 30.91], [0.92, 6.71, 30.19], [2.05, 0.8, 52.78], [7.15, 9.88, 53.56], [5.99, 0.55, 51.31], [3.49, 9.94, 51.11], [2.36, 0.58, 49.06], [0.05, 9.83, 49.13], [5.96, 0.56, 47.02], [3.48, 9.94, 47.02], [2.38, 0.58, 44.94], [0.09, 9.82, 44.95], [5.96, 0.56, 42.87], [3.48, 9.94, 42.87], [2.38, 0.58, 40.8], [0.09, 9.82, 40.8], [5.96, 0.56, 38.72], [3.48, 9.94, 38.72], [2.38, 0.58, 36.65], [0.09, 9.82, 36.65], [5.97, 0.58, 34.57], [3.48, 9.95, 34.6], [2.37, 0.58, 32.54], [0.09, 9.82, 32.48], [5.82, 0.8, 30.63], [3.38, 10.05, 30.46]], "largest_force_eV_per_A": 0.022}, "notes_on_the_results": {"warnings": ["Cs₂PtCl₆'s bare levels, and so the dipole, are those of its partly filled plane, and may be far from a real surface's. So may the line-up, where the crystals hardly bond."]}, "run_times": ["structure search with the learned potential PET-MAD and D3 (126 atoms): 182 s on 16 vCPUs (Intel Xeon).", "r²SCAN+rVV10 potentials and edges of a bulk crystal in our DFT code, 2 runs (4 to 9 atoms): 6 to 8 s each on 16 vCPUs (AMD EPYC).", "HSE06 band edges of a bulk crystal in our DFT code, 2 runs (4 to 9 atoms): 7 to 10 s each on 16 vCPUs (AMD EPYC).", "r²SCAN+rVV10 relaxation of a slab in our DFT code, 5 runs (54 to 126 atoms): 39 to 431 s each on 16 vCPUs (Intel Xeon).", "r²SCAN+rVV10 single point of a slab in our DFT code, 5 runs (54 to 126 atoms): 29 to 286 s each on 16 vCPUs (Intel Xeon)."]}